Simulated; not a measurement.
{"formula": "AcRhF7", "space_group": "P2_1", "property": "effective masses", "method": {"name": "r²SCAN without spin–orbit coupling or phonons, as the bare bands' conductivity masses, averaged over each edge's carriers at 300 K", "program": "The DFT code and BoltzTraP2 26.3.1"}, "notes": ["A carrier's mass is the harmonic mean over directions.", "The distance to the next band is the least at one k-point, among the states within 0.1 eV of the edge.", "Spin–orbit coupling on its heavy atoms can change the masses markedly.", "The moments are held in their order, which a real crystal may have lost at 300 K. Another order, even of nearly the same energy, can halve or double a heavy mass.", "Values are capped at 50 mₑ. A heavier mass is only rough, and the interpolation's noise can make it far too light.", "The remaining notes are on the crystal's structure and ground state.", "The magnetic orders were compared without spin–orbit coupling, which is strong on Rh, and can change which is lowest.", "r²SCAN can choose the wrong magnetic order, or give one to a crystal that really has none."], "caution": "Some of these results are doubtful; see the notes after them.", "structure": {"cell": {"a": 6.766, "b": 5.133, "c": 8.435, "beta": 102.51}, "sites": [["Rh", "2a", 0.1985, 0, 0.2843], ["Ac", "2a", 0.3319, 1.008, 0.8187], ["F", "2a", -0.0215, 0.2135, 0.721], ["F", "2a", 0.0338, 0.7118, 0.732], ["F", "2a", 0.1584, -0.0114, 0.0484], ["F", "2a", 0.2378, 1.0094, 0.5196], ["F", "2a", 0.3736, 0.2879, 0.2852], ["F", "2a", 0.398, 0.5055, 0.9297], ["F", "2a", 0.428, 0.7836, 0.3064]], "relaxed_in": "r²SCAN", "starting_structure": "a guess, made by putting other elements into another crystal's structure, and relaxing or resizing it with learned potentials"}, "values": {"electron_mass_mₑ": "over 50", "electron_masses_by_direction_mₑ": {"along b": "over 50", "along a": "over 50", "normal to the ab plane": "over 50"}, "electron_density_of_states_mass_mₑ": 36, "effective_density_of_conduction_states_at_300_K_per_cm3": 5.4e+21, "distance_to_the_next_conduction_band_of_its_spin_eV": 0.0, "hole_mass_mₑ": 15, "hole_masses_by_direction_mₑ": {"at 2° from c": 5.8, "at 2° from the normal to the bc plane": 33, "along b": "over 50"}, "hole_density_of_states_mass_mₑ": 11, "effective_density_of_valence_states_at_300_K_per_cm3": 8.9e+20, "distance_to_the_next_valence_band_of_its_spin_eV": 0.0}, "ground_state": {"method": "r²SCAN", "program": "dft", "energy_above_hull_meV_per_atom": 0, "magnetic_order": "antiferromagnetic"}, "notes_on_the_results": {"notes": ["Electrons: 360 mₑ along b, 610 along a and 17000 normal to the ab plane, with a harmonic mean of 670. Their density-of-states mass, with all bands and valleys, is 36.1 mₑ. Two bands of one spin meet at the edge, to within 5 meV.", "Holes: 5.81 mₑ at 2° from c, 32.6 at 2° from the normal to the bc plane and 570 along b, with a harmonic mean of 14.7. Their density-of-states mass, with all bands and valleys, is 10.8 mₑ. At the edge's own wavevector, the next band of its spin lies 0.09 eV lower. Among the states within 0.1 eV of the edge, that vertical distance falls to zero.", "The gap of these bands, 0.53 eV, is well under HSE06's, 2.34, so their edges may be other states than the real ones, or have other shapes.", "The magnetic cell is twice as large as the crystal's primitive cell. That folds the bands, so the next band can be the same one, brought from another wavevector.", "The remaining notes are on the crystal's structure and ground state.", "The crystal's relaxation moved far from the starting structure.", "Without a U, the gap in r²SCAN of a compound with moments on an open d shell can be several times too narrow."], "on_the_method": {"known_error": "We have no test on magnets or on bands as narrow as its electrons' and holes', whose masses depend strongly on the functional, and whose real carriers often hop as small polarons."}}, "run_times": {"this_property": ["r²SCAN single point with band energies, 7 runs (36 atoms, 72 k-points, spin-polarised): from 5.7 min (bands at 1 k-point) to 19 min (bands at 259 k-points) on 16 vCPUs (Intel Xeon), summing to 87 min.", "BoltzTraP2, band interpolation and Boltzmann transport (36 atoms, 20 bands, 273 irreducible k-points): 3 s on 4 vCPUs (AMD EPYC).", "Together these used 23 vCPU-hours."]}}